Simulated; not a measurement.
{"formula": "LiLuF4", "space_group": "I4_1/a", "property": "relaxed structure and ground state", "method": {"name": "r²SCANh", "program": "dft", "in_general": "The crystal is relaxed with density functional theory in a plane-wave PAW code, using r²SCANh, a hybrid of r²SCAN with a tenth of exact exchange, with spin. DFT starts from a learned potential's guess (PET-MAD or PET-OMat) where that lies near the starting structure, and from the starting structure too where the guess goes far. A few collinear magnetic orders are tried wherever a moment survives, and the relaxation keeps the starting symmetry unless such an order lowers it. All this is at 0 K, for perfectly ordered crystals, without zero-point energy, spin–orbit coupling, a Hubbard U or long-range dispersion forces. Here r²SCAN relaxes each crystal first and searches its magnetic orders. r²SCANh then relaxes it again on a coarser k-mesh, and its energy is corrected to the usual mesh by the change that r²SCAN shows between the two. That leaves an error of about 2 meV per atom in an insulator, and up to 20 in a metal. Where both functionals give a crystal no moments and a gap of over 0.15 eV, and r²SCAN shows that the coarser mesh displaces its structure, that is corrected in the same way."}, "structure": {"origin_choice": 2, "cell": {"a": 5.1, "c": 10.501}, "sites": [["Li", "4a", 0, 0.25, 0.125], ["Lu", "4b", 0, 0.25, 0.625], ["F", "16f", 0.1662, 0.0329, 0.7941]], "relaxed_in": "r²SCANh", "starting_structure": "a guess, made by putting other elements into another crystal's structure, and relaxing or resizing it with learned potentials", "before_relaxation": {"space_group": "I4_1/a", "origin_choice": 2, "cell": {"a": 5.132, "c": 10.507}, "sites": [["Li", "4a", 0, 0.25, 0.125], ["Lu", "4b", 0, 0.25, 0.625], ["F", "16f", 0.1673, 0.0328, 0.7937]]}}, "values": {"volume_Å3_per_atom": 11.38, "density_g_per_cm3": 6.27, "formation_energy_eV_per_atom": -4.053, "band_gap_eV": 9.52, "least_direct_gap_eV": 9.57, "magnetic_order": "none"}, "notes_on_the_results": {"notes": ["Relaxed LiLuF₄: space group I4_1/a, 12 atoms in the primitive cell, 11.38 Å³ per atom, 6.27 g/cm³", "Neighbours: Li has 4 F at 1.88 Å [LiF₄ tetrahedron, angles 102 to 126°]. Lu has 8 F (4 at 2.20 and 4 at 2.26 Å) [LuF₈ triangular dodecahedron]. F has 1 Li at 1.88 Å and 2 Lu at 2.20 and 2.26 Å. The shortest Li–Lu distance is 3.61 Å, Li–Li 3.66 Å and Lu–Lu 3.66 Å.", "Formation energy: −4.053 eV per atom, from bcc Li (space group Im-3m), hcp Lu (space group P6_3/mmc, ferromagnetic in the lowest state that our search found in r²SCANh, unlike the real metal) and F₂ molecules.", "Magnetism: no moments.", "r²SCAN had relaxed the crystal to 11.43 Å³ per atom.", "Band gap (r²SCANh): 9.52 eV, indirect, from a point near k = (0.25, 0.25, 1) to Γ. The least direct gap is 9.57 eV, at Γ. On this structure r²SCAN's gap is 8.05 eV, from a point near k = (0.53, 0.19, 0) to Γ, and its least direct gap is 8.08 eV. Here k is in the reciprocal axes of the conventional cell. r²SCAN puts Lu's filled 4f levels above fluorine's 2p band, which can narrow its own gap."]}, "run_times": {"this_calculation": ["The learned potential PET-MAD, first guess at the structure, which DFT may not use (12 atoms): 15 s on 4 vCPUs (Intel Xeon).", "r²SCAN single point, 4 runs (12 atoms): from 8 s (3×3×3 k-mesh) to 24 s (300 k-points) on 4 vCPUs (Intel Xeon), summing to 64 s.", "r²SCAN relaxation (12 atoms, 75 k-points, 4 steps): 19 s on 4 vCPUs (Intel Xeon).", "r²SCANh relaxation (12 atoms, 3×3×3 k-mesh, 5 steps): 19 s on 16 vCPUs (Intel Xeon).", "r²SCAN single point with band energies, 2 runs (12 atoms, 75 k-points): 17 s (bands at 13 k-points) and 37 s (bands at 81 k-points) on 4 vCPUs (Intel Xeon).", "r²SCANh single point with band energies (12 atoms, 4×4×4 k-mesh, bands at 1 k-point): 21 s on 16 vCPUs (AMD EPYC).", "Together these used 21 vCPU-minutes."]}}